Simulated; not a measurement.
{"property": "nucleation of a metal on a surface: a small cluster, flat against heaped", "metal": "Pt", "atoms": 3, "substrate": "monolayer MoS₂", "series": ["Pt clusters on monolayer MoS₂, by the number of atoms", "Clusters of 3 atoms on monolayer MoS₂, by the metal", "Clusters of 3 Pt atoms, by the substrate"], "slab": "It's one free-standing layer. Its cell has 48 atoms.", "method": "Plane-wave PAW DFT, with a dipole correction, a 2×2 k-mesh and 0.03 eV of Gaussian smearing, from which the energies are extrapolated to none. r²SCAN+rVV10 (cutoff 570 eV) chose the structures. PBEsol (420 eV) and rev-vdW-DF2 (420 eV) relaxed those again wherever they give a value, with no wider search. Each of these has its own lattice constant. In the DFT code each final energy had a search for lower electronic states with collinear spins, which doesn't try every magnetic order. There is no spin–orbit, zero-point or thermal term, and no vibrations were calculated. The free atom is in each method's lowest state, which needn't be the real atom's.", "search": "The learned potentials PET-MAD-S v1.6.0 and PET-OMat-S v1.0.0 (with D3) and a third one relaxed 370 random, grown and altered starts, and any that split or came within 4.3 Å of its periodic image was dropped. r²SCAN+rVV10 at 450 eV on a 1×1 k-mesh shifted off Γ began to relax 17 of their low structures, and went on with 7, of which 3 had the full settings. A potential also chose some of the relaxations' steps, but every structure here ends on DFT's own forces (at most 0.06 eV/Å, or 0.08 in the other relaxed methods).", "definitions": "A cluster is heaped if an atom sits on top of others, or stands over 1.2 Å above one and clearly further from the slab, so an upright one counts. Any other is called flat, and can be tilted, puckered or even three-dimensional. Either may be a saddle. One under which a bond of the slab has parted counts apart, as reacted. Reactions, alloying and defects weren't searched for. But for their difference, the energies are of the lower of flat and heaped, and a positive binding is a gain.", "known_errors": "This method missed our own marks against measurements. In r²SCAN+rVV10, dimers' binding on metals had a median error of 47% (0.09 eV; always guessing the measured median gives 34%), too strong in 6 of 14, with the right sign in 10 of 11 changes over 0.1 eV. Lone atoms' binding, nearly all on metals, had a median error of 26% (0.53 eV; always guessing the measured median gives 15%), too strong in 21 of 26, with the right sign in 48 of 62 changes over 0.1 eV. Whether the flat cluster of six is the lower gave the observed wetting in 50 of 59 pairs, and wrongly said 'wets' in 9 and 'does not wet' in 0, while guessing that metals alone are wetted gets 50. No nitride, silica or passivated face was among these. A search of twice the effort from another seed, on 25 random pairs of this sort, ended over 0.1 eV lower for 8 of 129 structures and as much higher for 1 (by at most 1.2 eV, or 11% of that one's binding against free atoms). It found 6 forms that the first hadn't, and missed 3. With a denser mesh (and a metal one layer thicker) or a wider sheet, the binding per atom of 12 clusters of four against free atoms moved by at most 0.09 eV (2%). Heaped less flat moved by at most 0.11 eV (10% of its mean size), but for one case whose new search missed the lowest heap, by 2.0 eV.", "doubts": ["Some of these results are doubtful; see the notes after them."], "energies_eV": {"heaped less flat, for the whole cluster (positive if flat is lower)": {"r²SCAN+rVV10": -0.45, "PBEsol": 0.11, "rev-vdW-DF2": -0.5}, "binding per atom, against lone adatoms": {"r²SCAN+rVV10": 0.55, "PBEsol": 0.38, "rev-vdW-DF2": 0.54}, "binding of the last atom, against a lone adatom": {"r²SCAN+rVV10": 1.33, "PBEsol": 0.83, "rev-vdW-DF2": 1.31}, "energy per atom over the bulk metal": {"r²SCAN+rVV10": 2.45, "PBEsol": 2.42, "rev-vdW-DF2": 2.29}, "binding per atom, against free atoms": {"r²SCAN+rVV10": 3.66, "PBEsol": 3.99, "rev-vdW-DF2": 3.62}}, "agreement_on_the_sign": {"heaped less flat, for the whole cluster (positive if flat is lower)": "the methods disagree", "binding per atom, against lone adatoms": "all 3 methods agree"}, "structures_in_r²SCAN+rVV10": {"surface_cell_ang": [[12.69, 0.0], [6.34, 10.99]], "flat": {"shape": "planar", "raised_atoms": 0, "distances_between_neighbours_ang": [2.79, 2.79, 2.79], "each_atom's_nearest_in_the_slab_ang": ["S 2.23, S 2.41, S 2.42", "S 2.23, S 2.42, S 2.42", "S 2.23, S 2.42, S 2.42"], "heights_over_the_clean_slab's_highest_atom_but_H_ang": [1.37, 1.37, 1.37], "largest_move_of_a_slab_atom_but_H_ang": 0.17, "bader_charge_e": 0.11, "atoms'_Hirshfeld_moments_muB": [0.0, 0.0, 0.0], "moment_of_the_cell_muB": 0.0, "highest_filled_and_lowest_empty_level_on_the_mesh_from_the_vacuum_eV": [-5.19, -4.25], "binding_within_the_cluster_lifted_off_and_frozen_eV": 5.93, "binding_of_that_frozen_cluster_to_the_slab_eV": 4.58, "distance_to_its_periodic_image_ang": 9.9, "atoms_from_its_middle_ang": ["Pt -1.39 -0.81 0.00", "Pt 0.00 1.61 0.00", "Pt 1.40 -0.80 0.00"], "nearest_slab_atoms_ang": ["S 0.00 0.00 -1.55", "S -1.60 -2.82 -1.33", "S -3.24 0.02 -1.33", "S 3.24 0.02 -1.33", "S -1.64 2.80 -1.33", "S 1.60 -2.81 -1.33", "S 1.64 2.79 -1.33", "Mo -1.64 -0.94 -2.96", "Mo 1.64 -0.94 -2.96", "Mo 0.00 1.89 -2.96"]}, "heaped": {"shape": "planar", "raised_atoms": 1, "distances_between_neighbours_ang": [2.44, 2.46, 2.46], "each_atom's_nearest_in_the_slab_ang": ["S 4.60", "S 2.21", "S 2.21"], "heights_over_the_clean_slab's_highest_atom_but_H_ang": [4.29, 2.15, 2.15], "largest_move_of_a_slab_atom_but_H_ang": 0.02, "bader_charge_e": 0.05, "atoms'_Hirshfeld_moments_muB": [0.0, 0.0, 0.0], "moment_of_the_cell_muB": 0.0, "highest_filled_and_lowest_empty_level_on_the_mesh_from_the_vacuum_eV": [-5.26, -4.89], "binding_within_the_cluster_lifted_off_and_frozen_eV": 7.44, "binding_of_that_frozen_cluster_to_the_slab_eV": 3.52, "distance_to_its_periodic_image_ang": 10.3, "atoms_from_its_middle_ang": ["Pt 0.00 -0.01 1.42", "Pt -1.22 0.01 -0.71", "Pt 1.22 0.01 -0.71"], "nearest_slab_atoms_ang": ["S 1.60 0.04 -2.89", "S -1.60 0.04 -2.89"]}}, "lone_adatom": {"binding_against_the_free_atom_eV": {"r²SCAN+rVV10": 3.11, "PBEsol": 3.61, "rev-vdW-DF2": 3.08}, "in_r²SCAN+rVV10": {"each_atom's_nearest_in_the_slab_ang": ["S 2.28, S 2.28, S 2.28"], "heights_over_the_clean_slab's_highest_atom_but_H_ang": [1.21], "largest_move_of_a_slab_atom_but_H_ang": 0.17, "bader_charge_e": 0.09, "atoms'_Hirshfeld_moments_muB": [0.0], "moment_of_the_cell_muB": 0.0, "highest_filled_and_lowest_empty_level_on_the_mesh_from_the_vacuum_eV": [-5.75, -4.12]}}, "free_atom's_unpaired_electrons": {"r²SCAN+rVV10": 2.0, "PBEsol": 2.0, "rev-vdW-DF2": 2.0, "HSE06+D3(BJ)": 2.0}, "bulk_metal_cohesive_energy_eV": {"r²SCAN+rVV10": 6.11, "PBEsol": 6.41, "rev-vdW-DF2": 5.9}, "clean_slab_in_r²SCAN+rVV10": {"band_edges_from_the_vacuum_on_a_3x3_mesh_through_Gamma_eV": [-6.16, -4.39]}, "other_runs": "Those of the lone adatom, the clean slab and the other references are in this pair's record of two atoms, and each smaller cluster's in its own.", "notes_on_the_results": {"doubts": ["The program questioned the state or energy of the free atom in PBEsol (fractionally_occupied_shell) and the free atom in rev-vdW-DF2 (fractionally_occupied_shell)."]}, "run_times": ["relaxations with a learned potential, and not DFT, 4 runs (51 atoms): 1 to 7 s each on one shared H100.", "search for a cluster's structures on the learned potential PET-MAD-S v1.6.0 (51 atoms): 111 s on 8 vCPUs (Intel Xeon).", "search for a cluster's structures on the learned potential PET-OMat-S v1.0.0 (51 atoms): 157 s on 8 vCPUs (AMD EPYC).", "r²SCAN+rVV10 points of a first look at a cluster, in the DFT code, 10 runs (51 atoms): 50 to 235 s each on 8 vCPUs (AMD EPYC, Intel Xeon).", "r²SCAN+rVV10 points of a first look at a cluster (first steps chosen on PET-MAD-S v1.6.0, corrected to them), in the DFT code, 4 runs (51 atoms): 81 to 203 s each on 8 vCPUs (AMD EPYC).", "r²SCAN+rVV10 points of a first look at a cluster (first steps chosen on PET-OMat-S v1.0.0, corrected to them), in the DFT code, 3 runs (51 atoms): 107 to 187 s each on 8 vCPUs (AMD EPYC).", "r²SCAN+rVV10 points that relax a cluster, in the DFT code, 4 runs (51 atoms): 15 to 99 s each on 8 vCPUs (AMD EPYC, Intel Xeon).", "r²SCAN+rVV10 points that relax a cluster (first steps chosen on PET-OMat-S v1.0.0, corrected to them), in the DFT code, 2 runs (51 atoms): 76 to 190 s each on 8 vCPUs (AMD EPYC).", "r²SCAN+rVV10 points that relax a cluster (first steps chosen on PET-MAD-S v1.6.0, corrected to them), in the DFT code (51 atoms): 44 s on 8 vCPUs (AMD EPYC).", "r²SCAN+rVV10 points that relax a cluster, with the search for lower states, in the DFT code, 2 runs (51 atoms): 234 to 744 s each on 16 vCPUs (AMD EPYC).", "r²SCAN+rVV10 points that relax a cluster, with the search for lower states (first steps chosen on PET-OMat-S v1.0.0, corrected to them), in the DFT code (51 atoms): 1,198 s on 16 vCPUs (Intel Xeon).", "PBEsol points that relax a cluster, with the search for lower states, in the DFT code, 2 runs (51 atoms): 119 to 192 s each on 16 vCPUs (AMD EPYC, Intel Xeon).", "rev-vdW-DF2 points that relax a cluster, with the search for lower states, in the DFT code, 2 runs (51 atoms): 135 to 188 s each on 16 vCPUs (Intel Xeon).", "r²SCAN+rVV10 single points of a cluster lifted off its slab, with the search for lower states, in the DFT code, 2 runs (3 atoms): 129 to 327 s each on 8 vCPUs (AMD EPYC)."]}